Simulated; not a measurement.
{"formula": "Pd2ZnIn2", "space_group": "P-3m1", "property": "Bader charges", "method": {"name": "r²SCAN, with Bader's analysis of the density", "program": "our DFT code", "known_error": "In our tests on over 100 crystals, our DFT code's and VASP's mean charges of an element differed by 0.01 e in the median, and by about 0.3 e at most, in perchlorates, where our DFT code's match a calculation with all the electrons."}, "notes": ["A Bader charge is not an oxidation state: in a salt it's usually smaller, and in an alloy it also counts how the atoms share the space.", "Our own script averages the atoms' charges, and gives any maximum of the density on a bond between two like atoms of a non-metal or metalloid to those atoms.", "Electrons between the atoms, as in an electride, count as an atom's unless the density has a maximum there."], "structure": {"cell": {"a": 4.363, "c": 5.587}, "sites": [["Pd", "2d", "1/3", "2/3", 0.145], ["Zn", "1a", 0, 0, 0], ["In", "2d", "1/3", "2/3", 0.6488]], "relaxed_in": "r²SCAN", "starting_structure": "a guess, made by putting other elements into a known structure and scaling its cell"}, "values": {"mean_charges_e": {"Pd": -0.7, "Zn": 0.41, "In": 0.5}, "mean_basin_volumes_Å3": {"Pd": 19.3, "Zn": 13.8, "In": 19.9}}, "ground_state": {"method": "r²SCAN", "program": "our DFT code", "energy_above_hull_meV_per_atom": 15, "magnetic_order": "none"}, "run_times": {"this_property": ["Our DFT code, r²SCAN single point with Bader charges (5 atoms, 972 k-points): 15 s on 4 vCPUs (AMD EPYC)."]}}